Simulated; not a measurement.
{"series": "Adsorption of the compounds MMe3 on AlN(10-10), with one F on each top Al and one H on each top N", "what_changes": "the central atom M", "about": "These values are gathered from the members' own records, and the series may have further members that aren't given here. A pair of members is compared in the methods that have both. The methods disagree on it if two put it in opposite orders, each by more than any stated margin, and it's otherwise too close to tell if one is within that margin. Signs are counted likewise. A percentage is null where the mean size is within the margin. Agreement between methods doesn't show that they're right.", "quantities": [{"quantity": "adsorption energy, in eV", "methods_and_checks": ["Plane-wave PAW DFT, with one adsorbate in a periodic slab's cell. A learned potential proposed the poses, r²SCAN+rVV10 relaxed the best, and the other functionals took its lowest structure, which they relaxed again on metals and left as it was elsewhere, so another form may be lower in them. Each value is for the lowest structure found in which the adsorbate stays whole, counted from the clean slab and the free adsorbate, and is negative for binding. A member that reacted in every start, or in effect in its lowest structure, is missing. Reactions weren't searched for and no barrier was calculated, so a member with no remark on a lower product may be only metastable too. Members can also differ in their cell, as each one's coverage shows, and unlike surfaces in their slab's thickness and in how fully they're ended."], "members": [{"member": "AlMe3", "note": "1.1 per nm²; Al bonded to the surface's F at 2.02 Å; counted from the monomer, though its vapour can be largely dimers; its class is unchecked against measurements", "r²SCAN+rVV10": -0.96, "rev-vdW-DF2": -0.75, "RPBE-D3": -0.73, "HSE06-D3": -0.99, "ωB97M-V": -0.96}, {"member": "GaMe3", "note": "1.1 per nm²; Ga partly bonded to the surface's F at 2.36 Å; its class is unchecked against measurements", "r²SCAN+rVV10": -0.74, "rev-vdW-DF2": -0.57, "RPBE-D3": -0.57, "HSE06-D3": -0.77, "ωB97M-V": -0.76}, {"member": "InMe3", "note": "1.1 per nm²; In partly bonded to the surface's F at 2.49 Å; its class is unchecked against measurements", "r²SCAN+rVV10": -0.8, "rev-vdW-DF2": -0.6, "RPBE-D3": -0.61, "HSE06-D3": -0.84, "ωB97M-V": -0.81}], "agreement": {"margin": 0.05, "all methods": {"on_each_member's_sign": {"agree": 3, "disagree": 0}, "on_each_pair's_order": {"agree": 2, "disagree": 0, "too_close_to_tell": 1}}, "rev-vdW-DF2 against r²SCAN+rVV10": {"on_each_member's_sign": {"agree": 3, "disagree": 0}, "on_each_pair's_order": {"agree": 2, "disagree": 0, "too_close_to_tell": 1}, "mean_difference": 0.193, "mean_absolute_difference_as_percent_of_the_mean_size": 23.2, "mean_absolute_difference_in_changes_between_members_as_percent_of_their_mean_size": 18.2}, "RPBE-D3 against r²SCAN+rVV10": {"on_each_member's_sign": {"agree": 3, "disagree": 0}, "on_each_pair's_order": {"agree": 2, "disagree": 0, "too_close_to_tell": 1}, "mean_difference": 0.197, "mean_absolute_difference_as_percent_of_the_mean_size": 23.6, "mean_absolute_difference_in_changes_between_members_as_percent_of_their_mean_size": 27.3}, "HSE06-D3 against r²SCAN+rVV10": {"on_each_member's_sign": {"agree": 3, "disagree": 0}, "on_each_pair's_order": {"agree": 3, "disagree": 0}, "mean_difference": -0.0333, "mean_absolute_difference_as_percent_of_the_mean_size": 4.0, "mean_absolute_difference_in_changes_between_members_as_percent_of_their_mean_size": 4.5}, "ωB97M-V against r²SCAN+rVV10": {"on_each_member's_sign": {"agree": 3, "disagree": 0}, "on_each_pair's_order": {"agree": 2, "disagree": 0, "too_close_to_tell": 1}, "mean_difference": -0.01, "mean_absolute_difference_as_percent_of_the_mean_size": 1.2, "mean_absolute_difference_in_changes_between_members_as_percent_of_their_mean_size": 9.1}}}]}